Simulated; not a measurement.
{"reaction": "BCl3 + Si2H6 → BCl2SiH3 + SiH3Cl", "what": "Silylation in the gas: Cl on B changes places with SiH3 on the Si of Si2H6.", "about": "One reaction of two uncharged molecules in the gas. The first is a precursor for atomic layer or chemical vapour deposition, a fragment of one or the product of its earlier exchanges, and the other a co-reactant, etchant, by-product or radical that it may meet. Such reactions run where doses overlap, and are only analogues of those on a surface. The reaction was listed by rule, so the same pair may react faster in another way, and its molecules may never have been made. Each is taken as a monomer, though some, such as BH3 and many of Al's, dimerise. Formulas show which atoms are joined, and no multiple bonds.", "method": {"program": "PySCF 2.15.1, in Gaussian basis sets with density fitting. Elements beyond Kr have scalar-relativistic core potentials, and lighter ones no relativity.", "search": "The learned potential OrbMol-v2 searched each molecule's shapes, conformers and spins. It sought the path from random guesses with the bonds half made, and by drawing the free molecules together, and followed each saddle down on both sides. Isomers of one complex are taken to interconvert freely.", "structures": "The lowest few forms of each molecule and the lowest path's saddles were relaxed in ωB97X-D3(BJ), in def2-TZVP with def2-SVP on C and H. So were that path's intermediates, and the reactants' complex and the deepest one where the potential binds them by over 34 kJ/mol, in one whole spin. That functional also gave the harmonic vibrations (by finite differences), the dipoles, the Mayer bond orders and the Hirshfeld charges, whose free atoms are spherical, spin-restricted Hartree–Fock ones.", "energies": "Single points on those structures in def2-TZVPD, with no counterpoise correction. ωB97M-V is the main method, and each molecule has the spin that is lowest in it. Open shells are unrestricted, and so is a singlet saddle, pair's complex or molecule with a partly filled d shell, where ωB97X-D3(BJ) finds that lower. Those states were tested for stability only in that functional, from which the others start. The d⁰ molecules of Cr, Ru and Os were tested too, unless a doubt says otherwise, but are taken as open shells only where all four functionals prefer that by 8 kJ/mol or more, since exact exchange favours it. Other singlet molecules are restricted and untested. r²SCAN has no exact exchange, and usually puts barriers too low. Spin–orbit coupling is left out, but for the levels of free O, OH and halogen atoms, which are from separate first-order PBE0 runs in our DFT code.", "CCSD(T)": "On restricted Hartree–Fock orbitals with a frozen core, in def2-TZVPP, plus MP2's change on going to def2-QZVPP. It isn't extrapolated to a complete basis. Transition metals' outer s and p shells, and the d shells of Ga to Br and In to I, are correlated in these valence bases with no counterpoise correction, which overbinds their saddles and complexes (by up to 26 kJ/mol, or 39%, in a few tests in MP2).", "thermal_terms": "Ideal gases at 1 bar, of rigid rotors with unscaled harmonic vibrations, each in one conformer. The entropy of modes under about 100 cm⁻¹ is damped by Grimme's formula. All the methods share these terms.", "rates": "Transition-state theory from the free reactants over each saddle, with Eckart's tunnelling. That is in series with their meeting, as hard spheres 5 Å across, and with the products' parting, by detailed balance with such a meeting (or for a single product, with its falling apart at kT/h). They're forward rates, in the limit of high pressure, with any complex in a steady state. An error of 10 kJ/mol changes one eightfold at 300 °C. The shared entropies' error can be tenfold too, and isn't in the spread."}, "known_errors": ["Against measurements on small molecules, ωB97M-V missed three of our five marks. Its reaction enthalpies are off by 7 kJ/mol on average (8%) in 27 cases with no transition metal, which passed, and by 20 (24%) in 14 with one, which missed. Its 16 rates of abstraction are off threefold on average, which passed. Its 12 other rates are off twentyfold, and their changes between like cases by 106%, which missed. The worst are its only two of transition metals: Ti(NMe2)4 with NH3 is ten million times too slow, for no known reason, and Fe(CO)4 with H2, which changes spin, 20,000 times too fast. Its 20 activation energies are off by 7 kJ/mol (42%), which missed. In that order CCSD(T), which lacks that Ti case, is off by 6%, 16%, elevenfold, eightfold and 21%. Four more cases have no calculated rate. Nearly all the rates are of silanes and germanes, and none is of Mo, W, Ru, Rh or Ir, nor of an exchange between centres, a silylation, an addition to an oxo or a transfer of O.", "In 47 random cases with a rate, most of them small, a separate search from other random starts gave one over ten times higher in 1 (2%), by 300,000 times, and over ten times lower in 2.", "DFT refines only the potential's lowest saddle for a stage, unless that fails. "], "molecules": {"BCl3": {"spin": "singlet", "reacting_bonds": ["B–Cl 1.74 Å, order 1.33"], "charges_e": ["B +0.16"], "dipole_D": 0.0, "symmetry_number": 6}, "Si2H6": {"spin": "singlet", "reacting_bonds": ["Si–Si 2.33 Å, order 0.95"], "charges_e": ["Si +0.20"], "dipole_D": 0.0, "symmetry_number": 6}, "BCl2SiH3": {"spin": "singlet", "reacting_bonds": ["B–Si 2.02 Å, order 0.96"], "charges_e": ["B +0.07"], "dipole_D": 0.51, "symmetry_number": 2}, "SiH3Cl": {"spin": "singlet", "reacting_bonds": ["Si–Cl 2.05 Å, order 1.13"], "charges_e": ["Si +0.34"], "dipole_D": 1.34, "symmetry_number": 3}}, "reaction_enthalpy_at_298_K_kJ_mol": {"ωB97M-V": 1.4, "PW6B95-D3(BJ)": 5.4, "PBE0-D3(BJ)": 9.0, "r²SCAN-D4": 7.9, "CCSD(T)": 1.5, "range": "7.6 kJ/mol, of values near zero", "signs": "too near zero to tell"}, "of_which_zero_point_kJ_mol": 1.8, "reaction_entropy_at_298_K_J_mol_K": 19.3, "ωB97M-V_reaction_free_energy_at_1_bar_kJ_mol": {"100 °C": -5.5, "200 °C": -6.8, "300 °C": -8.0, "400 °C": -9.1}, "paths": [{"whole_spin": "singlet", "tries": 192, "path": "The lowest found. A lower one may exist.", "stages": [{"saddle_between": "the reactants' complex and the products' complex, by descents in DFT", "imaginary_mode_cm-1": "139i", "enthalpy_over_the_free_reactants_at_298_K_kJ_mol": {"ωB97M-V": 149.0, "PW6B95-D3(BJ)": 139.3, "PBE0-D3(BJ)": 139.3, "r²SCAN-D4": 151.2, "CCSD(T)": 164.8, "range": "25.5 kJ/mol, 17% of their mean size", "signs": "agree"}, "of_which_zero_point_kJ_mol": 8.9, "entropy_at_298_K_J_mol_K": -167.8, "parting": ["B–Cl 1.87 Å, order 1.00", "Si–Si 2.77 Å, order 0.33"], "forming": ["B–Si 2.15 Å, order 0.68", "Si–Cl 2.57 Å, order 0.33"], "other_bonds_between_the_two": ["Cl–Si 2.58 Å, order 0.32", "B–Si 2.36 Å, order 0.26"], "charge_on_the_first_reactants_atoms_e": -0.15, "structure_Å": "Cl 0.00 0.00 0.00; B 0.65 -0.72 -1.59; Cl 0.95 -2.50 -1.44; Cl 2.21 0.19 -2.05; Si -0.79 -0.96 -3.17; H -1.79 -1.82 -2.50; H 0.02 -1.68 -4.18; H -1.53 0.12 -3.87; Si -0.01 1.48 -2.12; H 0.30 1.69 -3.54; H 0.67 2.48 -1.28; H -1.47 1.53 -1.90"}]}], "rates": {"°C": [100, 200, 300, 400], "log10_rate_constant_cm3_per_molecule_and_s": {"ωB97M-V": [-36.1, -31.5, -28.5, -26.4], "PW6B95-D3(BJ)": [-34.7, -30.4, -27.6, -25.6], "PBE0-D3(BJ)": [-34.7, -30.4, -27.6, -25.6], "r²SCAN-D4": [-36.4, -31.7, -28.7, -26.5], "CCSD(T)": [-38.3, -33.3, -29.9, -27.6], "range": [3.6, 2.9, 2.3, 2.0]}, "ωB97M-V_log10_chance_per_collision": [-26.6, -22.1, -19.1, -17.0], "ωB97M-V_limited_at_300_°C_by": "a saddle", "ωB97M-V_tunnelling_factor_at_the_highest_saddle": [1.0, 1.0, 1.0, 1.0]}, "run_times": ["search over shapes, conformers and spins, with the learned potential OrbMol-v2, 4 runs (4 to 8 atoms): 11 to 16 s each on 4 vCPUs (AMD EPYC, Intel Xeon).", "ωB97X-D3(BJ) relaxations and vibrations, and single points in four functionals, in PySCF, 3 runs (4 to 8 atoms): 37 to 66 s each on 4 vCPUs (AMD EPYC).", "ωB97X-D3(BJ) relaxations and vibrations, and single points in four functionals, in PySCF (7 atoms): 91 s on 8 vCPUs (AMD EPYC).", "search for a reaction's path, with the learned potential OrbMol-v2, 2 runs (12 atoms): 116 to 304 s each on 16 vCPUs (Intel Xeon).", "ωB97X-D3(BJ) saddle search and vibrations, and single points in four functionals, in PySCF (12 atoms): 1,083 s on 8 vCPUs (AMD EPYC).", "CCSD(T) in a triple-zeta basis, and MP2 in that and a quadruple-zeta one, in PySCF (12 atoms): 1,249 s on 16 vCPUs (AMD EPYC).", "CCSD(T) in a triple-zeta basis, and MP2 in that and a quadruple-zeta one, in PySCF, 3 runs (4 to 8 atoms): 24 to 63 s each on 4 vCPUs (AMD EPYC).", "CCSD(T) in a triple-zeta basis, and MP2 in that and a quadruple-zeta one, in PySCF (7 atoms): 82 s on 8 vCPUs (AMD EPYC)."]}